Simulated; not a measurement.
{"material": "Pm-3n V₃Sb(100) on P6₃mc CdS(11-20)", "family": "metals on semiconductors and insulators", "design": {"substrate": "CdS", "film": "V3Sb", "fit": 1}, "method": "One abrupt interface between two stoichiometric slabs in vacuum, at 0 K, with the film strained to the substrate. Indices are on the axes of each space group's standard setting. Each crystal was relaxed beforehand in r²SCAN+rVV10 in VASP. The learned potential PET-MAD ranked its faces and endings, and with D3 chose the arrangement, and but for magnetic metals and some other magnets set the film's thinning and inner displacements and each slab's far face, which DFT holds as they are. r²SCAN+rVV10 in our DFT code (PAW, 480 eV, dipole correction) relaxed up to 6 Å on each side of the interface, and the same atoms of each slab alone, for up to three pairs of endings. The values are those of the pair with the highest work of separation less the cost of its two cuts, which is the potential's less what the bare slabs gain in DFT. Band edges are those of the unstrained bulk crystals in HSE06, plus any spin–orbit shift from r²SCAN in VASP, lined up by the atoms' potentials in each slab's middle, and followed to the interface along any field there.", "check_against_measurements": {"summary": "The barriers were compared with published measurements on 249 pairs, whatever face was measured and with a pair's two barriers related by its measured gap, and were 0.45 eV off for electrons and 0.53 for holes (root mean square), with the largest misses on wide gaps. Their differences between two substrates under one metal beat predicting none, though for electrons only narrowly without the gaps of over 5 eV, but those between two metals on one substrate didn't: they were 0.44 eV off against 0.38, though 70% of those measured at 0.2 eV or more had the right sign. The works were compared with those of 62 pairs, mostly from liquid drops on ceramics or glass and then raised by 28% (the median by which the solid metals' calculated surface energies exceed their liquids' measured surface tensions), and were 0.76 J/m² too high on average, most of all on nitrides, SiC and diamond, and their differences were worse than predicting none (1.04 against 0.54 J/m²). The dipole is unchecked. Where two metals' barriers were calculated to differ by 0.65 eV or more, the measured difference was typically a third of that, so a ranking of metals is the calculation's, and may not hold in real contacts. The 25 electron barriers that were calculated at 0.6 eV or less, with 1.5 eV or more for holes, were 0.5 eV too low on average. About a fifth of the library was added after this comparison: most of its magnets, ordered alloys and semimetals, every crystal of over 24 atoms, and those with Pr, Nd or a noble gas. Eleven electron barriers with those metals, seven of them Cr's, were then 0.77 eV off, or 0.43 without Cr on BN, which was 2.2 eV too low. Three more were stopped unfinished.", "properties": {"electron barrier": {"bar": "missed, with an error in a change of substrate of 0.63 eV, against a bar of 0.40 and 1.31 for predicting no change", "least_change_taken_as_resolved": "0.65 eV"}, "hole barrier": {"bar": "missed, with an error in a change of substrate of 0.80 eV, against a bar of 0.40 and 1.71 for predicting no change", "least_change_taken_as_resolved": "0.8 eV"}}, "failed": {"a barrier's change between two metals on one substrate": "an error of 0.44 eV, against a bar of 0.40 and 0.38 for predicting no change", "work of separation": "an error in a change of 1.04 J/m², against a bar of 0.45 and 0.54 for predicting no change"}}, "known_limit": "Against measurements of liquid metals on crystals with a gap, this method's works of separation did worse than predicting no change. They are those of ideal, clean faces, and can be many times the measured ones, above all on diamond, SiC and nitrides.", "warnings": ["Nothing tests how far the two crystals would react in time, or whether this interface could be grown. Other faces, endings or oxygen contents can give very different values."], "caution": "Some of these results are doubtful; see the notes after them.", "substrate": {"formula": "CdS", "space_group": "P6_3mc", "lattice_lengths_A": [4.149, 4.149, 6.761], "face": "(11-20)", "cells_in_the_ending": 1, "outer_planes_before_relaxing": "Cd₂S₂, Cd₂S₂ at 2.1 Å", "on_the_relaxed_bare_face": "each element's outermost atom lies at a depth of 0.0 Å for S and 0.6 Å for Cd", "hse06_gap_eV": 2.19, "r2scan_rvv10_gap_without_spin_orbit_coupling_eV": 1.59, "spin_orbit_coupling_included": true, "bare_ionisation_energy_eV": 6.67, "bare_electron_affinity_eV": 4.48}, "film": {"formula": "V3Sb", "space_group": "Pm-3n", "lattice_lengths_A": [4.899, 4.899, 4.899], "face": "(100)", "cells_in_the_ending": 1, "outer_planes_before_relaxing": "V, V₂Sb at 1.2 Å, V at 2.4 Å", "on_the_relaxed_bare_face": "each element's outermost atom lies at a depth of 0.0 Å for V and 0.9 Å for Sb", "note": "The lattice lengths are the unstrained crystal's, and the bare levels the strained film's.", "bare_work_function_eV": 3.51}, "fit": "2 cells of V₃Sb(100) on 1 of CdS(11-20), with [01-1] along [0001], in 48.6 Å² and 76 atoms; the film is strained by +3.7% and −2.4% in the plane and −0.1% along its normal", "values": {"electron_barrier_eV": 0.36, "hole_barrier_eV": 1.83, "work_of_separation_J_per_m2": 2.19, "shortest_distance_across_A": 2.27, "interface_dipole_eV": -1.33}, "standard_errors": {}, "definitions": {"electron_barrier_eV": "The substrate's conduction edge less the Fermi level.", "hole_barrier_eV": "The Fermi level less the substrate's valence edge.", "work_of_separation_J_per_m2": "The energy to part the interface into two relaxed slabs, with the film still strained.", "shortest_distance_across_A": "The shortest distance between an atom of the substrate and one of the film.", "interface_dipole_eV": "How far joining raises the film's levels against the substrate's, from where a common vacuum level puts them."}, "search": ["the learned potential PET-MAD, with D3's dispersion, relaxed 32 placings of 2 pairs of endings, and has a work of separation of 2.32 J/m² for this one", "CdS ends, before relaxing and in one cell of its face, in Cd₂S₂, Cd₂S₂ at 2.1 Å", "V₃Sb ends, before relaxing and in one cell of its face, in V, V₂Sb at 1.2 Å, V at 2.4 Å"], "other_endings": ["in the same DFT with V₃Sb ending in V₂Sb, V at 1.2 Å, V₂Sb at 2.4 Å, which ranks 0.70 J/m² behind: electron barrier −0.14 eV, hole barrier 2.34 eV, dipole −0.28 eV and work of separation 1.48 J/m², with a bare work function of 4.06 eV for V₃Sb and V–S nearest across (its joined cell's furthest atom, of S, moved 0.70 Å; less sure, for charge in r²SCAN's own bands and a negative barrier)"], "bonding": "shortest distance across 2.27 Å (V–S, the film's atom first); contacts within 1.17 times their covalent radii and 0.7 Å of both atoms' shortest: V–S 14.4 per nm² at 2.27–2.44 Å, V–Cd 10.3 per nm² at 2.83–3.02 Å", "structure": {"cell_A": [[6.761, 0.0, 0.0], [0.0, 7.187, 0.0], [0.0, 0.0, 43.2]], "symbols": "Cd Cd S S Cd Cd S S Cd Cd S S Cd Cd S S Cd Cd S S Cd Cd S S Cd Cd S S Cd Cd S S Cd Cd S S V V Sb V V V Sb V V V Sb V V V Sb V V V Sb V V V Sb V V V Sb V V V Sb V V V Sb V V V Sb V", "substrate_atoms": 36, "positions_from_the_learned_potential_A": [[6.43, 4.38, 7.73], [3.05, 2.8, 7.73], [4.12, 4.92, 7.12], [0.74, 2.27, 7.11], [6.75, 1.17, 9.24], [3.37, 6.02, 9.24], [4.19, 1.24, 9.34], [0.81, 5.95, 9.34], [6.74, 4.77, 11.43], [3.36, 2.42, 11.43], [4.19, 4.81, 11.36], [0.81, 2.37, 11.36], [0.0, 1.2, 13.45], [3.38, 5.99, 13.45], [4.22, 1.2, 13.45], [0.84, 5.99, 13.45], [0.0, 4.79, 15.53], [3.38, 2.4, 15.53], [4.22, 4.79, 15.53], [0.84, 2.4, 15.53], [0.0, 1.2, 17.6], [3.38, 5.99, 17.6], [4.22, 1.2, 17.6], [0.84, 5.99, 17.6], [6.7, 4.75, 19.57], [3.32, 2.42, 19.61], [4.17, 4.81, 19.76], [0.8, 2.37, 19.72], [0.06, 1.48, 22.05], [3.29, 6.16, 21.69], [4.27, 1.29, 21.72], [0.76, 6.15, 21.54], [0.66, 4.16, 23.02], [3.12, 2.56, 23.51], [4.97, 4.48, 24.14], [1.81, 0.21, 24.31], [4.38, 3.26, 35.67], [2.64, 1.5, 35.68], [5.2, 0.58, 36.09], [0.13, 2.38, 34.74], [4.39, 1.51, 33.51], [6.01, 6.84, 33.5], [5.2, 4.18, 33.36], [0.13, 2.38, 32.24], [4.38, 3.25, 31.01], [2.63, 1.52, 31.01], [5.2, 0.58, 31.01], [0.12, 2.39, 29.79], [4.4, 1.51, 28.53], [6.01, 6.86, 28.53], [5.19, 4.18, 28.6], [0.11, 2.37, 27.32], [4.35, 3.3, 26.17], [2.62, 1.5, 26.2], [5.21, 0.65, 25.95], [0.57, 2.07, 24.92], [1.0, 6.85, 35.67], [6.02, 5.09, 35.68], [1.82, 4.17, 36.09], [3.51, 5.97, 34.74], [1.01, 5.1, 33.51], [2.63, 3.25, 33.5], [1.82, 0.58, 33.36], [3.51, 5.97, 32.24], [1.0, 6.84, 31.01], [6.01, 5.11, 31.01], [1.82, 4.18, 31.01], [3.51, 5.97, 29.82], [0.99, 5.11, 28.59], [2.63, 3.25, 28.56], [1.83, 0.6, 28.63], [3.53, 5.98, 27.31], [0.94, 6.82, 26.34], [5.94, 5.14, 26.21], [1.76, 4.2, 26.13], [3.45, 6.01, 25.04]], "relaxed_positions_A": [[6.43, 4.38, 7.73], [3.05, 2.8, 7.73], [4.12, 4.92, 7.12], [0.74, 2.27, 7.11], [6.75, 1.17, 9.24], [3.37, 6.02, 9.24], [4.19, 1.24, 9.34], [0.81, 5.95, 9.34], [6.74, 4.77, 11.43], [3.36, 2.42, 11.43], [4.19, 4.81, 11.36], [0.81, 2.37, 11.36], [0.0, 1.2, 13.45], [3.38, 5.99, 13.45], [4.22, 1.2, 13.45], [0.84, 5.99, 13.45], [0.0, 4.79, 15.53], [3.38, 2.4, 15.53], [4.22, 4.79, 15.53], [0.84, 2.4, 15.53], [0.0, 1.2, 17.6], [3.38, 5.99, 17.6], [4.22, 1.2, 17.6], [0.84, 5.99, 17.6], [6.66, 4.74, 19.56], [3.31, 2.43, 19.62], [4.13, 4.82, 19.76], [0.78, 2.37, 19.71], [0.05, 1.43, 22.05], [3.27, 6.11, 21.81], [4.24, 1.27, 21.69], [0.71, 6.12, 21.51], [0.73, 4.15, 23.02], [3.17, 2.59, 23.54], [5.05, 4.4, 24.16], [1.9, 0.24, 24.33], [4.4, 3.26, 35.71], [2.65, 1.51, 35.71], [5.21, 0.59, 36.12], [0.14, 2.39, 34.77], [4.4, 1.51, 33.54], [6.03, 6.85, 33.54], [5.21, 4.18, 33.4], [0.14, 2.38, 32.28], [4.39, 3.25, 31.04], [2.65, 1.52, 31.04], [5.21, 0.59, 31.04], [0.14, 2.39, 29.82], [4.42, 1.5, 28.57], [6.02, 6.89, 28.54], [5.21, 4.2, 28.63], [0.12, 2.38, 27.33], [4.38, 3.28, 26.22], [2.67, 1.53, 26.24], [5.24, 0.63, 25.99], [0.61, 2.06, 24.93], [1.02, 6.85, 35.71], [6.03, 5.1, 35.71], [1.83, 4.18, 36.12], [3.52, 5.98, 34.77], [1.02, 5.11, 33.54], [2.65, 3.25, 33.54], [1.83, 0.59, 33.4], [3.52, 5.98, 32.28], [1.01, 6.85, 31.04], [6.03, 5.12, 31.04], [1.83, 4.18, 31.04], [3.52, 5.98, 29.85], [1.02, 5.12, 28.62], [2.65, 3.27, 28.58], [1.84, 0.61, 28.66], [3.53, 6.0, 27.35], [0.99, 6.83, 26.33], [5.97, 5.13, 26.21], [1.8, 4.22, 26.16], [3.53, 5.99, 24.98]], "largest_force_eV_per_A": 0.028}, "notes_on_the_results": {"warnings": ["The joined cell has rearranged, moving an atom of S in CdS by 2.5 Å, and another search could end elsewhere."]}, "run_times": ["structure search with the learned potential PET-MAD and D3 (76 atoms): 169 s on 16 vCPUs (Intel Xeon).", "r²SCAN+rVV10 potentials and edges of a bulk crystal in our DFT code (4 atoms): 5 s on 16 vCPUs (Intel Xeon).", "HSE06 band edges of a bulk crystal in our DFT code (4 atoms): 23 s on 16 vCPUs (Intel Xeon).", "r²SCAN+rVV10 relaxation of a slab in our DFT code, 5 runs (36 to 76 atoms): 16 to 417 s each on 16 vCPUs (AMD EPYC, Intel Xeon).", "r²SCAN+rVV10 single point of a slab in our DFT code, 5 runs (36 to 76 atoms): 56 to 312 s each on 16 vCPUs (AMD EPYC, Intel Xeon)."]}